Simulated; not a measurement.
{"material": "Pm-3m RbAu(110) on Pna2₁ ZnGeN₂(010)", "family": "junctions of semiconductors and insulators", "design": {"substrate": "ZnGeN2", "film": "RbAu", "fit": 1}, "method": "One abrupt interface between two stoichiometric slabs in vacuum, at 0 K, with the film strained to the substrate. Indices are on the axes of each space group's standard setting. Each crystal was relaxed beforehand in r²SCAN+rVV10 in VASP. The learned potential PET-MAD ranked its faces and endings, and with D3 chose the arrangement, and but for magnetic metals and some other magnets set the film's thinning and inner displacements and each slab's far face, which DFT holds as they are. r²SCAN+rVV10 in our DFT code (PAW, 480 eV, dipole correction) relaxed up to 6 Å on each side of the interface, and the same atoms of each slab alone, for up to three pairs of endings. The values are those of the pair with the highest work of separation less the cost of its two cuts, which is the potential's less what the bare slabs gain in DFT. Band edges are those of the unstrained bulk crystals in HSE06, plus any spin–orbit shift from r²SCAN in VASP, lined up by the atoms' potentials in each slab's middle, and followed to the interface along any field there.", "check_against_measurements": {"summary": "The valence offsets were compared with published measurements on 103 pairs, whatever face was measured, and the conduction offsets on 40, many of them derived from measured gaps. They were 0.91 and 0.93 eV off (root mean square). Half of the valence offsets were within 0.38 eV, but 19 missed by over 1 eV, and the worst by 3.9 eV. Sorted afterwards, those with a face that is said to be made neutral by a partly filled plane, or with a warning of a field, did no better than predicting no change, and those with a gap of over 6 eV were about 1.2 eV off. The work and the dipole are unchecked. About a fifth of the library was added after this comparison: most of its magnets, ordered alloys and semimetals, every crystal of over 24 atoms, and those with Pr, Nd or a noble gas.", "properties": {"valence offset": {"bar": "missed, with a mean error in a change of 0.92 eV, against a bar of 0.35 and 1.76 for predicting no change", "least_change_taken_as_resolved": "0.95 eV"}, "conduction offset": {"bar": "missed, with a mean error in a change of 0.70 eV, against a bar of 0.35 and 1.42 for predicting no change", "least_change_taken_as_resolved": "0.95 eV"}}}, "warnings": ["Nothing tests how far the two crystals would react in time, or whether this interface could be grown. Other faces, endings or oxygen contents can give very different values."], "caution": "Some of these results are doubtful; see the notes after them.", "substrate": {"formula": "ZnGeN2", "space_group": "Pna2_1", "lattice_lengths_A": [5.439, 6.42, 5.182], "face": "(010)", "cells_in_the_ending": 1, "outer_planes_before_relaxing": "ZnGeN₂, ZnGeN₂ at 1.7 Å", "on_the_relaxed_bare_face": "each element's outermost atom lies at a depth of 0.0 Å for N, 0.3 Å for Zn and 0.4 Å for Ge", "hse06_gap_eV": 3.26, "r2scan_rvv10_gap_without_spin_orbit_coupling_eV": 2.27, "spin_orbit_coupling_included": true, "bare_ionisation_energy_eV": 6.92, "bare_electron_affinity_eV": 3.66}, "film": {"formula": "RbAu", "space_group": "Pm-3m", "lattice_lengths_A": [4.047, 4.047, 4.047], "face": "(110)", "cells_in_the_ending": 1, "outer_planes_before_relaxing": "RbAu, RbAu at 2.9 Å", "on_the_relaxed_bare_face": "each element's outermost atom lies at a depth of 0.0 Å for Rb and 0.6 Å for Au", "note": "The lattice lengths are the unstrained crystal's, and the bare levels the strained film's.", "hse06_gap_eV": 0.18, "r2scan_rvv10_gap_without_spin_orbit_coupling_eV": 0.38, "spin_orbit_coupling_included": true, "bare_ionisation_energy_eV": 2.57, "bare_electron_affinity_eV": 2.39}, "fit": "4 cells of RbAu(110) on 3 of ZnGeN₂(010), with [1-10] along [100], in 84.6 Å² and 208 atoms; the film is strained by −4.0% and −5.0% in the plane and +2.3% along its normal", "values": {"valence_offset_eV": 1.67, "conduction_offset_eV": -1.41, "work_of_separation_J_per_m2": 0.89, "shortest_distance_across_A": 2.22, "interface_dipole_eV": -2.68, "alignment": "straddling (type I), with the lower conduction edge in RbAu and the higher valence edge in RbAu"}, "standard_errors": {}, "definitions": {"valence_offset_eV": "The film's valence edge less the substrate's.", "conduction_offset_eV": "The film's conduction edge less the substrate's.", "work_of_separation_J_per_m2": "The energy to part the interface into two relaxed slabs, with the film still strained.", "shortest_distance_across_A": "The shortest distance between an atom of the substrate and one of the film.", "interface_dipole_eV": "How far joining raises the film's levels against the substrate's, from where a common vacuum level puts them."}, "search": ["the learned potential PET-MAD, with D3's dispersion, relaxed 32 placings of 2 pairs of endings, and has a work of separation of 1.05 J/m² for this one", "ZnGeN₂ ends, before relaxing and in one cell of its face, in ZnGeN₂, ZnGeN₂ at 1.7 Å", "RbAu ends, before relaxing and in one cell of its face, in RbAu, RbAu at 2.9 Å"], "other_endings": ["in the same DFT with ZnGeN₂ ending in another arrangement of the same planes, which ranks 0.03 J/m² behind: valence offset +1.09 eV, conduction offset −1.99 eV, dipole −3.30 eV and work of separation 0.81 J/m², with a bare ionisation energy of 6.96 eV for ZnGeN₂ and Au–N nearest across (its joined cell's furthest atom, of Au, moved 1.79 Å; less sure, for a rearranged joined cell)"], "bonding": "shortest distance across 2.22 Å (Au–N, the film's atom first); contacts within 1.17 times their covalent radii and 0.7 Å of both atoms' shortest: Au–N 1.2 per nm² at 2.22 Å, Au–Ge 3.5 per nm² at 2.49–2.53 Å, Rb–N 7.1 per nm² at 2.75–3.26 Å, Rb–Zn 3.5 per nm² at 2.90–3.17 Å", "structure": {"cell_A": [[0.0, 5.439, 0.0], [-15.546, 0.0, 0.0], [0.0, 0.0, 53.76]], "symbols": "N Zn Ge N N Ge Zn N N Zn Ge N N Ge Zn N N Zn Ge N N Ge Zn N N Zn Ge N N Ge Zn N N Zn Ge N N Ge Zn N N Zn Ge N N Ge Zn N N Zn Ge N N Ge Zn N N Zn Ge N N Ge Zn N N Zn Ge N N Ge Zn N N Zn Ge N N Ge Zn N N Zn Ge N N Ge Zn N N Zn Ge N N Ge Zn N N Zn Ge N N Ge Zn N N Zn Ge N N Ge Zn N N Zn Ge N N Ge Zn N N Zn Ge N N Ge Zn N N Zn Ge N N Ge Zn N N Zn Ge N N Ge Zn N Rb Au Rb Au Rb Au Rb Au Rb Au Rb Au Rb Au Rb Au Rb Au Rb Au Rb Au Rb Au Rb Au Rb Au Rb Au Rb Au Rb Au Rb Au Rb Au Rb Au Rb Au Rb Au Rb Au Rb Au Rb Au Rb Au Rb Au Rb Au Rb Au Rb Au Rb Au Rb Au", "substrate_atoms": 144, "positions_from_the_learned_potential_A": [[-9.66, 3.04, 6.61], [-10.48, 4.74, 6.93], [-7.99, 3.3, 7.02], [-7.2, 4.91, 6.86], [-7.19, 2.18, 8.23], [-7.78, 0.43, 8.34], [-10.37, 2.22, 8.29], [-9.64, 0.35, 8.44], [-7.05, 5.09, 9.87], [-7.78, 3.19, 10.0], [-5.19, 5.02, 9.98], [-9.81, 3.24, 10.05], [-9.8, 0.53, 11.47], [-5.18, 2.3, 11.56], [-7.77, 0.45, 11.57], [-7.04, 2.36, 11.66], [-9.63, 3.08, 13.08], [-10.36, 4.99, 13.16], [-7.77, 3.14, 13.17], [-7.21, 4.91, 13.27], [-7.21, 2.19, 14.68], [-7.77, 0.42, 14.77], [-10.36, 2.27, 14.78], [-9.63, 0.36, 14.87], [-7.04, 5.08, 16.29], [-7.77, 3.17, 16.37], [-5.18, 5.02, 16.38], [-9.8, 3.25, 16.48], [-9.8, 0.53, 17.89], [-5.18, 2.3, 17.98], [-7.77, 0.45, 17.99], [-7.04, 2.36, 18.08], [-9.63, 3.08, 19.5], [-10.36, 4.98, 19.57], [-7.77, 3.14, 19.58], [-7.2, 4.91, 19.65], [-7.21, 2.21, 21.08], [-7.77, 0.43, 21.12], [-10.36, 2.26, 21.21], [-9.62, 0.35, 21.26], [-7.03, 5.11, 22.65], [-7.78, 3.25, 22.8], [-5.18, 5.04, 22.81], [-9.81, 3.24, 22.94], [-9.79, 0.49, 24.27], [-5.34, 2.28, 24.47], [-7.93, 0.85, 23.95], [-7.13, 2.45, 24.5], [-4.48, 3.04, 6.61], [-5.3, 4.74, 6.93], [-2.81, 3.3, 7.02], [-2.02, 4.91, 6.86], [-2.01, 2.18, 8.23], [-2.6, 0.43, 8.34], [-5.19, 2.22, 8.29], [-4.46, 0.35, 8.44], [-1.87, 5.09, 9.87], [-2.6, 3.19, 10.0], [-0.01, 5.02, 9.98], [-4.63, 3.24, 10.05], [-4.62, 0.53, 11.47], [-0.0, 2.3, 11.56], [-2.59, 0.45, 11.57], [-1.86, 2.36, 11.66], [-4.45, 3.08, 13.08], [-5.18, 4.99, 13.16], [-2.59, 3.14, 13.17], [-2.03, 4.91, 13.27], [-2.03, 2.19, 14.68], [-2.59, 0.42, 14.77], [-5.18, 2.27, 14.78], [-4.45, 0.36, 14.87], [-1.86, 5.08, 16.29], [-2.59, 3.17, 16.37], [-0.0, 5.02, 16.38], [-4.62, 3.25, 16.48], [-4.62, 0.53, 17.89], [-0.0, 2.3, 17.98], [-2.59, 0.45, 17.99], [-1.86, 2.36, 18.08], [-4.45, 3.08, 19.5], [-5.17, 4.98, 19.57], [-2.59, 3.13, 19.6], [-2.03, 4.91, 19.67], [-2.04, 2.21, 21.13], [-2.6, 0.43, 21.14], [-5.17, 2.28, 21.24], [-4.45, 0.36, 21.27], [-1.85, 5.1, 22.68], [-2.59, 3.24, 22.91], [-15.53, 5.04, 22.78], [-4.61, 3.28, 23.01], [-4.6, 0.58, 24.26], [-15.49, 2.31, 24.47], [-2.7, 0.81, 24.01], [-1.8, 2.38, 24.66], [-14.84, 3.04, 6.61], [-0.12, 4.74, 6.93], [-13.17, 3.3, 7.02], [-12.38, 4.91, 6.86], [-12.38, 2.18, 8.23], [-12.97, 0.43, 8.34], [-0.0, 2.22, 8.29], [-14.82, 0.35, 8.44], [-12.23, 5.09, 9.87], [-12.96, 3.19, 10.0], [-10.37, 5.02, 9.98], [-14.99, 3.24, 10.05], [-14.98, 0.53, 11.47], [-10.36, 2.3, 11.56], [-12.95, 0.45, 11.57], [-12.22, 2.36, 11.66], [-14.82, 3.08, 13.08], [-15.54, 4.99, 13.16], [-12.95, 3.14, 13.17], [-12.39, 4.91, 13.27], [-12.39, 2.19, 14.68], [-12.95, 0.42, 14.77], [-15.54, 2.27, 14.78], [-14.82, 0.36, 14.87], [-12.22, 5.08, 16.29], [-12.95, 3.17, 16.37], [-10.36, 5.02, 16.38], [-14.98, 3.25, 16.48], [-14.98, 0.53, 17.89], [-10.36, 2.3, 17.98], [-12.95, 0.45, 17.99], [-12.22, 2.36, 18.08], [-14.82, 3.08, 19.5], [-15.54, 4.98, 19.56], [-12.95, 3.14, 19.58], [-12.39, 4.9, 19.65], [-12.4, 2.2, 21.09], [-12.95, 0.43, 21.12], [-15.54, 2.27, 21.21], [-14.82, 0.36, 21.25], [-12.22, 5.09, 22.64], [-12.94, 3.23, 22.83], [-10.36, 5.0, 22.78], [-14.99, 3.27, 22.92], [-14.94, 0.55, 24.22], [-10.45, 2.23, 24.44], [-13.07, 0.82, 23.97], [-12.24, 2.43, 24.52], [-7.82, 1.27, 47.15], [-9.76, 3.99, 46.88], [-7.81, 3.98, 44.09], [-9.76, 1.26, 44.23], [-7.81, 1.25, 41.26], [-9.75, 3.97, 41.26], [-7.81, 3.97, 38.34], [-9.75, 1.25, 38.34], [-7.81, 1.25, 35.41], [-9.75, 3.97, 35.41], [-7.81, 3.97, 32.48], [-9.75, 1.25, 32.48], [-7.8, 1.27, 29.59], [-9.73, 3.96, 29.24], [-7.62, 4.73, 26.35], [-9.83, 2.53, 26.85], [-11.7, 1.27, 47.15], [-13.65, 3.99, 46.88], [-11.7, 3.98, 44.09], [-13.64, 1.26, 44.23], [-11.7, 1.25, 41.26], [-13.64, 3.97, 41.26], [-11.7, 3.97, 38.34], [-13.64, 1.25, 38.34], [-11.7, 1.25, 35.41], [-13.64, 3.97, 35.41], [-11.7, 3.97, 32.48], [-13.64, 1.25, 32.48], [-11.72, 1.28, 29.59], [-13.69, 3.92, 29.05], [-11.8, 4.96, 26.33], [-14.33, 2.73, 26.64], [-0.04, 1.27, 47.15], [-1.99, 3.99, 46.88], [-0.04, 3.98, 44.09], [-1.98, 1.26, 44.23], [-0.04, 1.25, 41.26], [-1.98, 3.97, 41.26], [-0.04, 3.97, 38.34], [-1.98, 1.25, 38.34], [-0.04, 1.25, 35.41], [-1.98, 3.97, 35.41], [-0.04, 3.97, 32.48], [-1.98, 1.25, 32.48], [-0.04, 1.27, 29.73], [-2.06, 3.82, 29.24], [-0.39, 5.33, 26.67], [-2.16, 2.68, 26.79], [-3.93, 1.27, 47.15], [-5.88, 3.99, 46.88], [-3.93, 3.98, 44.09], [-5.87, 1.26, 44.23], [-3.92, 1.25, 41.26], [-5.87, 3.97, 41.26], [-3.92, 3.97, 38.34], [-5.87, 1.25, 38.34], [-3.92, 1.25, 35.41], [-5.87, 3.97, 35.41], [-3.92, 3.97, 32.48], [-5.87, 1.25, 32.48], [-3.92, 1.23, 29.84], [-5.84, 3.93, 29.36], [-3.87, 5.31, 26.79], [-5.25, 2.64, 26.98]], "relaxed_positions_A": [[-9.66, 3.04, 6.61], [-10.48, 4.74, 6.93], [-7.99, 3.3, 7.02], [-7.2, 4.91, 6.86], [-7.19, 2.18, 8.23], [-7.78, 0.43, 8.34], [-10.37, 2.22, 8.29], [-9.64, 0.35, 8.44], [-7.05, 5.09, 9.87], [-7.78, 3.19, 10.0], [-5.19, 5.02, 9.98], [-9.81, 3.24, 10.05], [-9.8, 0.53, 11.47], [-5.18, 2.3, 11.56], [-7.77, 0.45, 11.57], [-7.04, 2.36, 11.66], [-9.63, 3.08, 13.08], [-10.36, 4.99, 13.16], [-7.77, 3.14, 13.17], [-7.21, 4.91, 13.27], [-7.21, 2.19, 14.68], [-7.77, 0.42, 14.77], [-10.36, 2.27, 14.78], [-9.63, 0.36, 14.87], [-7.04, 5.08, 16.29], [-7.77, 3.17, 16.37], [-5.18, 5.02, 16.38], [-9.8, 3.25, 16.48], [-9.8, 0.53, 17.89], [-5.18, 2.3, 17.98], [-7.77, 0.45, 17.99], [-7.04, 2.36, 18.08], [-9.63, 3.08, 19.5], [-10.36, 4.98, 19.57], [-7.77, 3.14, 19.58], [-7.2, 4.91, 19.65], [-7.2, 2.21, 21.08], [-7.76, 0.43, 21.12], [-10.36, 2.25, 21.22], [-9.62, 0.34, 21.26], [-7.03, 5.1, 22.65], [-7.78, 3.25, 22.8], [-5.18, 5.04, 22.83], [-9.81, 3.23, 22.95], [-9.8, 0.48, 24.28], [-5.35, 2.27, 24.47], [-7.93, 0.84, 23.95], [-7.14, 2.46, 24.49], [-4.48, 3.04, 6.61], [-5.3, 4.74, 6.93], [-2.81, 3.3, 7.02], [-2.02, 4.91, 6.86], [-2.01, 2.18, 8.23], [-2.6, 0.43, 8.34], [-5.19, 2.22, 8.29], [-4.46, 0.35, 8.44], [-1.87, 5.09, 9.87], [-2.6, 3.19, 10.0], [-0.01, 5.02, 9.98], [-4.63, 3.24, 10.05], [-4.62, 0.53, 11.47], [-0.0, 2.3, 11.56], [-2.59, 0.45, 11.57], [-1.86, 2.36, 11.66], [-4.45, 3.08, 13.08], [-5.18, 4.99, 13.16], [-2.59, 3.14, 13.17], [-2.03, 4.91, 13.27], [-2.03, 2.19, 14.68], [-2.59, 0.42, 14.77], [-5.18, 2.27, 14.78], [-4.45, 0.36, 14.87], [-1.86, 5.08, 16.29], [-2.59, 3.17, 16.37], [-0.0, 5.02, 16.38], [-4.62, 3.25, 16.48], [-4.62, 0.53, 17.89], [-0.0, 2.3, 17.98], [-2.59, 0.45, 17.99], [-1.86, 2.36, 18.08], [-4.45, 3.08, 19.5], [-5.17, 4.98, 19.58], [-2.59, 3.14, 19.6], [-2.03, 4.91, 19.67], [-2.04, 2.21, 21.13], [-2.6, 0.43, 21.15], [-5.16, 2.28, 21.25], [-4.45, 0.36, 21.28], [-1.86, 5.11, 22.68], [-2.59, 3.25, 22.92], [-15.54, 5.04, 22.78], [-4.61, 3.27, 23.01], [-4.61, 0.57, 24.28], [-15.5, 2.31, 24.46], [-2.69, 0.82, 24.03], [-1.8, 2.41, 24.65], [-14.84, 3.04, 6.61], [-0.12, 4.74, 6.93], [-13.17, 3.3, 7.02], [-12.38, 4.91, 6.86], [-12.38, 2.18, 8.23], [-12.97, 0.43, 8.34], [-0.0, 2.22, 8.29], [-14.82, 0.35, 8.44], [-12.23, 5.09, 9.87], [-12.96, 3.19, 10.0], [-10.37, 5.02, 9.98], [-14.99, 3.24, 10.05], [-14.98, 0.53, 11.47], [-10.36, 2.3, 11.56], [-12.95, 0.45, 11.57], [-12.22, 2.36, 11.66], [-14.82, 3.08, 13.08], [-15.54, 4.99, 13.16], [-12.95, 3.14, 13.17], [-12.39, 4.91, 13.27], [-12.39, 2.19, 14.68], [-12.95, 0.42, 14.77], [-15.54, 2.27, 14.78], [-14.82, 0.36, 14.87], [-12.22, 5.08, 16.29], [-12.95, 3.17, 16.37], [-10.36, 5.02, 16.38], [-14.98, 3.25, 16.48], [-14.98, 0.53, 17.89], [-10.36, 2.3, 17.98], [-12.95, 0.45, 17.99], [-12.22, 2.36, 18.08], [-14.82, 3.08, 19.5], [-15.54, 4.98, 19.57], [-12.96, 3.14, 19.59], [-12.39, 4.9, 19.66], [-12.4, 2.2, 21.09], [-12.96, 0.43, 21.13], [-15.54, 2.27, 21.22], [-14.82, 0.36, 21.25], [-12.22, 5.09, 22.65], [-12.94, 3.23, 22.85], [-10.36, 5.0, 22.79], [-14.99, 3.27, 22.92], [-14.96, 0.55, 24.23], [-10.45, 2.22, 24.43], [-13.07, 0.81, 24.0], [-12.23, 2.43, 24.54], [-7.8, 1.33, 47.23], [-9.74, 4.05, 46.96], [-7.8, 4.04, 44.17], [-9.74, 1.32, 44.31], [-7.79, 1.32, 41.34], [-9.74, 4.04, 41.34], [-7.79, 4.04, 38.41], [-9.74, 1.32, 38.41], [-7.79, 1.32, 35.48], [-9.74, 4.04, 35.48], [-7.79, 4.04, 32.56], [-9.74, 1.32, 32.56], [-7.77, 1.27, 29.61], [-9.73, 3.94, 29.23], [-7.62, 4.69, 26.36], [-9.82, 2.51, 26.86], [-11.68, 1.33, 47.23], [-13.63, 4.05, 46.96], [-11.68, 4.04, 44.17], [-13.63, 1.32, 44.31], [-11.68, 1.32, 41.34], [-13.62, 4.04, 41.34], [-11.68, 4.04, 38.41], [-13.62, 1.32, 38.41], [-11.68, 1.32, 35.48], [-13.62, 4.04, 35.48], [-11.68, 4.04, 32.56], [-13.62, 1.32, 32.56], [-11.72, 1.28, 29.64], [-13.7, 3.9, 29.01], [-11.78, 4.95, 26.36], [-14.3, 2.74, 26.6], [-0.03, 1.33, 47.23], [-1.97, 4.05, 46.96], [-0.02, 4.04, 44.17], [-1.97, 1.32, 44.31], [-0.02, 1.32, 41.34], [-1.96, 4.04, 41.34], [-0.02, 4.04, 38.41], [-1.96, 1.32, 38.41], [-0.02, 1.32, 35.48], [-1.96, 4.04, 35.48], [-0.02, 4.04, 32.56], [-1.96, 1.32, 32.56], [-0.04, 1.3, 29.79], [-1.99, 3.85, 29.3], [-0.38, 5.34, 26.72], [-2.16, 2.67, 26.83], [-3.91, 1.33, 47.23], [-5.86, 4.05, 46.96], [-3.91, 4.04, 44.17], [-5.85, 1.32, 44.31], [-3.91, 1.32, 41.34], [-5.85, 4.04, 41.34], [-3.91, 4.04, 38.41], [-5.85, 1.32, 38.41], [-3.91, 1.32, 35.48], [-5.85, 4.04, 35.48], [-3.91, 4.04, 32.56], [-5.85, 1.32, 32.56], [-3.86, 1.25, 29.91], [-5.8, 3.92, 29.34], [-3.84, 5.34, 26.84], [-5.16, 2.67, 26.96]], "largest_force_eV_per_A": 0.031}, "notes_on_the_results": {"warnings": ["The slab of RbAu carries a field, by which its levels are put 0.17 eV lower at the interface than in its middle. The values are less sure for that.", "The joined cell has next to no gap in r²SCAN, so the offsets depend on how the states there are filled.", "The joined cell has rearranged, moving an atom of Au in RbAu by 1.6 Å, and another search could end elsewhere."]}, "run_times": ["structure search with the learned potential PET-MAD and D3 (208 atoms): 1,120 s on 16 vCPUs (AMD EPYC).", "r²SCAN+rVV10 potentials and edges of a bulk crystal in our DFT code, 2 runs (2 to 16 atoms): 3 to 10 s each on 16 vCPUs (AMD EPYC).", "HSE06 band edges of a bulk crystal in our DFT code, 2 runs (2 to 16 atoms): 4 to 16 s each on 16 vCPUs (AMD EPYC).", "r²SCAN+rVV10 relaxation of a slab in our DFT code, 5 runs (64 to 208 atoms): 78 to 993 s each on 16 vCPUs (AMD EPYC).", "r²SCAN+rVV10 single point of a slab in our DFT code, 5 runs (64 to 208 atoms): 61 to 539 s each on 16 vCPUs (AMD EPYC, Intel Xeon)."]}